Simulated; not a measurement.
{"material": "P6₃/mmc LiNbO₂(0001) on Pca2₁ HfO₂(210)", "family": "junctions of semiconductors and insulators", "design": {"substrate": "HfO2 Pca2_1", "film": "LiNbO2", "fit": 1}, "method": "One abrupt interface between two stoichiometric slabs in vacuum, at 0 K, with the film strained to the substrate. Indices are on the axes of each space group's standard setting. Each crystal was relaxed beforehand in r²SCAN+rVV10 in VASP. The learned potential PET-MAD ranked its faces and endings, and with D3 chose the arrangement, and but for magnetic metals and some other magnets set the film's thinning and inner displacements and each slab's far face, which DFT holds as they are. r²SCAN+rVV10 in our DFT code (PAW, 480 eV, dipole correction) relaxed up to 6 Å on each side of the interface, and the same atoms of each slab alone, for up to three pairs of endings. The values are those of the pair with the highest work of separation less the cost of its two cuts, which is the potential's less what the bare slabs gain in DFT. Band edges are those of the unstrained bulk crystals in HSE06, plus any spin–orbit shift from r²SCAN in VASP, lined up by the atoms' potentials in each slab's middle, and followed to the interface along any field there.", "check_against_measurements": {"summary": "The valence offsets were compared with published measurements on 103 pairs, whatever face was measured, and the conduction offsets on 40, many of them derived from measured gaps. They were 0.91 and 0.93 eV off (root mean square). Half of the valence offsets were within 0.38 eV, but 19 missed by over 1 eV, and the worst by 3.9 eV. Sorted afterwards, those with a face that is said to be made neutral by a partly filled plane, or with a warning of a field, did no better than predicting no change, and those with a gap of over 6 eV were about 1.2 eV off. The work and the dipole are unchecked. About a fifth of the library was added after this comparison: most of its magnets, ordered alloys and semimetals, every crystal of over 24 atoms, and those with Pr, Nd or a noble gas.", "properties": {"valence offset": {"bar": "missed, with a mean error in a change of 0.92 eV, against a bar of 0.35 and 1.76 for predicting no change", "least_change_taken_as_resolved": "0.95 eV"}, "conduction offset": {"bar": "missed, with a mean error in a change of 0.70 eV, against a bar of 0.35 and 1.42 for predicting no change", "least_change_taken_as_resolved": "0.95 eV"}}}, "warnings": ["Nothing tests how far the two crystals would react in time, or whether this interface could be grown. Other faces, endings or oxygen contents can give very different values."], "caution": "Some of these results are doubtful; see the notes after them.", "substrate": {"formula": "HfO2", "space_group": "Pca2_1", "lattice_lengths_A": [5.223, 5.015, 5.037], "face": "(210)", "cells_in_the_ending": 1, "outer_planes_before_relaxing": "HfO, HfO at 0.3 Å, O₃ at 0.7 Å, O₂ at 1.1 Å", "on_the_relaxed_bare_face": "each element's outermost atom lies at a depth of 0.0 Å for O and 0.7 Å for Hf", "hse06_gap_eV": 6.04, "r2scan_rvv10_gap_without_spin_orbit_coupling_eV": 4.95, "spin_orbit_coupling_included": true, "bare_ionisation_energy_eV": 7.77, "bare_electron_affinity_eV": 1.73}, "film": {"formula": "LiNbO2", "space_group": "P6_3/mmc", "lattice_lengths_A": [2.896, 2.896, 10.366], "face": "(0001)", "cells_in_the_ending": 2, "outer_planes_before_relaxing": "Li, O₂ at 1.3 Å, Nb₂ at 2.6 Å", "on_the_relaxed_bare_face": "each element's outermost atom lies at a depth of 0.0 Å for Li, 0.9 Å for O and 2.2 Å for Nb", "note": "The lattice lengths are the unstrained crystal's, and the bare levels the strained film's.", "hse06_gap_eV": 2.36, "r2scan_rvv10_gap_without_spin_orbit_coupling_eV": 1.85, "spin_orbit_coupling_included": true, "bare_ionisation_energy_eV": 1.62, "bare_electron_affinity_eV": -0.73}, "fit": "8 cells of LiNbO₂(0001) on 1 of HfO₂(210), with [01-10] along [001], in 57.0 Å² and 224 atoms; the film is strained by +0.4% and −2.4% in the plane and +0.4% along its normal", "values": {"valence_offset_eV": 3.78, "conduction_offset_eV": 0.1, "work_of_separation_J_per_m2": 1.72, "shortest_distance_across_A": 1.76, "interface_dipole_eV": -2.36, "alignment": "between types I and II, as the two conduction edges are nearly level"}, "standard_errors": {}, "definitions": {"valence_offset_eV": "The film's valence edge less the substrate's.", "conduction_offset_eV": "The film's conduction edge less the substrate's.", "work_of_separation_J_per_m2": "The energy to part the interface into two relaxed slabs, with the film still strained.", "shortest_distance_across_A": "The shortest distance between an atom of the substrate and one of the film.", "interface_dipole_eV": "How far joining raises the film's levels against the substrate's, from where a common vacuum level puts them."}, "search": ["the learned potential PET-MAD, with D3's dispersion, relaxed 32 placings, and has a work of separation of 2.07 J/m² for this one", "HfO₂ ends, before relaxing and in one cell of its face, in HfO, HfO at 0.3 Å, O₃ at 0.7 Å, O₂ at 1.1 Å", "LiNbO₂(0001) is made neutral by a partly filled outer plane, and ends, before relaxing and in 2 cells of its face, in Li, O₂ at 1.3 Å, Nb₂ at 2.6 Å"], "other_endings": [], "bonding": "shortest distance across 1.76 Å (Li–O, the film's atom first); contacts within 1.17 times their covalent radii and 0.7 Å of both atoms' shortest: Li–O 14.0 per nm² at 1.76–2.27 Å, O–Hf 5.3 per nm² at 2.12–2.72 Å", "structure": {"cell_A": [[5.037, 0.0, 0.0], [0.0, 11.308, 0.0], [0.0, 0.0, 53.76]], "symbols": "O Hf Hf O O O O O O Hf Hf O O Hf Hf O O O O O O Hf Hf O O Hf Hf O O O O O O Hf Hf O O Hf Hf O O O O O O Hf Hf O O Hf Hf O O O O O O Hf Hf O O Hf Hf O O O O O O Hf Hf O O Hf Hf O O O O O O Hf Hf O O Hf Hf O O O O O O Hf Hf O Li O O Nb Nb O O Li Li O O Nb Nb O O Li Li O O Nb Nb O O Li Li O O Nb Nb O O Li Li O O Nb Nb O O Li Li O O Nb Nb O O Li Li O O Nb Nb O O Li Li O O Nb Nb O O Li Li O O Nb Nb O O Li Li O O Nb Nb O O Li Li O O Nb Nb O O Li Li O O Nb Nb O O Li Li O O Nb Nb O O Li Li O O Nb Nb O O Li Li O O Nb Nb O O Li Li O O Nb Nb O O Li", "substrate_atoms": 96, "positions_from_the_learned_potential_A": [[0.89, 6.33, 7.34], [2.06, 5.0, 8.16], [0.14, 10.59, 8.01], [1.14, 0.82, 7.34], [1.35, 8.99, 8.12], [3.92, 8.88, 8.28], [0.92, 3.38, 8.3], [3.43, 3.36, 8.38], [3.42, 0.03, 8.69], [2.26, 1.74, 8.73], [0.12, 7.4, 8.85], [3.45, 6.15, 9.05], [0.9, 10.84, 9.82], [2.62, 9.5, 9.71], [4.83, 3.63, 10.0], [0.98, 5.5, 9.86], [1.15, 2.04, 10.43], [3.68, 1.97, 10.63], [1.32, 8.01, 10.55], [3.85, 7.97, 10.74], [3.19, 4.41, 11.04], [2.59, 6.34, 11.07], [4.98, 0.49, 11.4], [3.27, 10.61, 11.35], [0.64, 3.85, 12.06], [2.44, 2.75, 12.13], [0.01, 8.21, 12.42], [0.72, 10.09, 12.43], [1.26, 6.49, 12.73], [3.78, 6.42, 12.87], [1.26, 1.2, 12.92], [3.78, 1.12, 13.06], [3.21, 8.82, 13.34], [2.52, 10.73, 13.37], [0.0, 4.92, 13.67], [3.21, 3.81, 13.68], [0.69, 8.25, 14.44], [2.52, 7.14, 14.44], [0.0, 1.33, 14.74], [0.69, 3.24, 14.77], [1.26, 10.94, 15.05], [3.78, 10.86, 15.19], [1.26, 5.64, 15.24], [3.78, 5.57, 15.38], [3.21, 1.96, 15.66], [2.52, 3.87, 15.68], [0.0, 9.37, 15.98], [3.21, 8.26, 15.99], [0.69, 1.39, 16.75], [2.52, 0.28, 16.76], [0.0, 5.78, 17.06], [0.69, 7.69, 17.09], [1.26, 4.08, 17.37], [3.78, 4.0, 17.51], [1.26, 10.09, 17.55], [3.78, 10.02, 17.69], [3.21, 6.41, 17.97], [2.52, 8.32, 18.0], [0.0, 2.51, 18.3], [3.21, 1.4, 18.31], [0.69, 5.84, 19.07], [2.52, 4.73, 19.07], [0.0, 10.23, 19.38], [0.69, 0.83, 19.4], [1.26, 8.53, 19.68], [3.78, 8.45, 19.82], [1.26, 3.23, 19.87], [3.79, 3.14, 20.04], [3.24, 10.87, 20.33], [2.51, 1.45, 20.3], [5.01, 6.92, 20.57], [3.19, 5.82, 20.65], [0.75, 10.32, 21.45], [2.51, 9.17, 21.35], [5.03, 3.37, 21.69], [0.66, 5.27, 21.77], [1.27, 1.73, 22.03], [3.81, 1.57, 22.2], [1.22, 7.68, 22.14], [3.71, 7.59, 22.29], [3.23, 4.0, 22.59], [2.47, 5.87, 22.68], [0.05, 0.14, 22.97], [3.33, 10.2, 22.96], [0.84, 3.54, 23.86], [2.56, 2.31, 23.74], [4.97, 7.79, 23.85], [0.8, 9.63, 24.29], [1.2, 6.32, 24.47], [3.77, 6.03, 24.39], [1.39, 0.73, 24.45], [3.88, 0.65, 24.75], [3.5, 8.54, 25.05], [2.63, 10.33, 24.86], [4.97, 4.66, 25.22], [3.47, 3.38, 25.14], [1.83, 3.79, 46.42], [0.97, 5.2, 45.58], [3.43, 3.79, 45.51], [0.08, 6.62, 44.26], [2.62, 5.2, 44.19], [0.92, 5.21, 42.91], [3.47, 3.79, 42.87], [1.75, 3.79, 41.63], [4.29, 5.2, 41.64], [0.07, 6.62, 40.36], [2.59, 5.2, 40.36], [0.92, 5.2, 39.04], [3.44, 3.79, 39.04], [0.07, 6.62, 37.71], [2.59, 5.2, 37.71], [1.76, 3.79, 36.43], [4.28, 5.2, 36.43], [0.93, 5.2, 35.16], [3.45, 3.79, 35.16], [0.08, 6.62, 33.83], [2.6, 5.2, 33.83], [0.93, 5.21, 32.5], [3.45, 3.79, 32.5], [1.75, 3.79, 31.2], [4.28, 5.19, 31.22], [0.08, 6.61, 29.99], [2.58, 5.18, 29.98], [0.92, 5.22, 28.61], [3.42, 3.8, 28.6], [0.04, 6.62, 27.32], [2.59, 5.26, 27.35], [2.51, 6.77, 25.74], [1.83, 6.62, 46.42], [0.97, 8.03, 45.58], [3.43, 6.62, 45.51], [0.08, 9.45, 44.26], [2.62, 8.03, 44.19], [0.92, 8.03, 42.91], [3.47, 6.62, 42.87], [1.75, 6.62, 41.63], [4.29, 8.03, 41.64], [0.07, 9.44, 40.36], [2.59, 8.03, 40.36], [0.92, 8.03, 39.04], [3.44, 6.62, 39.04], [0.07, 9.44, 37.71], [2.59, 8.03, 37.71], [1.76, 6.62, 36.43], [4.28, 8.03, 36.43], [0.93, 8.03, 35.16], [3.45, 6.62, 35.16], [0.08, 9.44, 33.83], [2.6, 8.03, 33.83], [0.93, 8.03, 32.5], [3.45, 6.62, 32.5], [1.75, 6.61, 31.23], [4.27, 8.03, 31.24], [0.07, 9.46, 29.99], [2.58, 8.04, 30.02], [0.92, 8.03, 28.68], [3.43, 6.61, 28.69], [0.07, 9.48, 27.38], [2.59, 8.0, 27.43], [4.28, 8.12, 26.56], [1.83, 9.45, 46.42], [0.97, 10.86, 45.58], [3.43, 9.44, 45.51], [0.08, 0.96, 44.26], [2.62, 10.86, 44.19], [0.92, 10.86, 42.91], [3.47, 9.45, 42.87], [1.75, 9.44, 41.63], [4.29, 10.86, 41.64], [0.07, 0.96, 40.36], [2.59, 10.86, 40.36], [0.92, 10.86, 39.04], [3.44, 9.44, 39.04], [0.07, 0.96, 37.71], [2.59, 10.86, 37.71], [1.76, 9.44, 36.43], [4.28, 10.86, 36.43], [0.93, 10.86, 35.16], [3.45, 9.44, 35.16], [0.08, 0.96, 33.83], [2.6, 10.86, 33.83], [0.93, 10.86, 32.5], [3.45, 9.45, 32.5], [1.76, 9.45, 31.23], [4.28, 10.87, 31.23], [0.07, 0.98, 29.96], [2.57, 10.87, 30.0], [0.92, 10.86, 28.65], [3.42, 9.46, 28.67], [0.04, 0.96, 27.37], [2.57, 10.81, 27.25], [0.24, 11.29, 25.84], [1.83, 0.97, 46.42], [0.97, 2.38, 45.58], [3.43, 0.96, 45.51], [0.08, 3.79, 44.26], [2.62, 2.38, 44.19], [0.92, 2.38, 42.91], [3.47, 0.97, 42.87], [1.75, 0.96, 41.63], [4.29, 2.38, 41.64], [0.07, 3.79, 40.36], [2.59, 2.38, 40.36], [0.92, 2.38, 39.04], [3.44, 0.96, 39.04], [0.07, 3.79, 37.71], [2.59, 2.38, 37.71], [1.76, 0.96, 36.43], [4.28, 2.38, 36.43], [0.93, 2.38, 35.16], [3.45, 0.96, 35.16], [0.08, 3.79, 33.83], [2.6, 2.38, 33.83], [0.93, 2.38, 32.5], [3.45, 0.96, 32.5], [1.75, 0.97, 31.22], [4.27, 2.39, 31.2], [0.06, 3.8, 29.94], [2.58, 2.39, 29.96], [0.92, 2.39, 28.61], [3.41, 0.95, 28.65], [0.09, 3.84, 27.24], [2.58, 2.34, 27.39], [3.97, 1.96, 26.16]], "relaxed_positions_A": [[0.89, 6.33, 7.34], [2.06, 5.0, 8.16], [0.14, 10.59, 8.01], [1.14, 0.82, 7.34], [1.35, 8.99, 8.12], [3.92, 8.88, 8.28], [0.92, 3.38, 8.3], [3.43, 3.36, 8.38], [3.42, 0.03, 8.69], [2.26, 1.74, 8.73], [0.12, 7.4, 8.85], [3.45, 6.15, 9.05], [0.9, 10.84, 9.82], [2.62, 9.5, 9.71], [4.83, 3.63, 10.0], [0.98, 5.5, 9.86], [1.15, 2.04, 10.43], [3.68, 1.97, 10.63], [1.32, 8.01, 10.55], [3.85, 7.97, 10.74], [3.19, 4.41, 11.04], [2.59, 6.34, 11.07], [4.98, 0.49, 11.4], [3.27, 10.61, 11.35], [0.64, 3.85, 12.06], [2.44, 2.75, 12.13], [0.01, 8.21, 12.42], [0.72, 10.09, 12.43], [1.26, 6.49, 12.73], [3.78, 6.42, 12.87], [1.26, 1.2, 12.92], [3.78, 1.12, 13.06], [3.21, 8.82, 13.34], [2.52, 10.73, 13.37], [0.0, 4.92, 13.67], [3.21, 3.81, 13.68], [0.69, 8.25, 14.44], [2.52, 7.14, 14.44], [0.0, 1.33, 14.74], [0.69, 3.24, 14.77], [1.26, 10.94, 15.05], [3.78, 10.86, 15.19], [1.26, 5.64, 15.24], [3.78, 5.57, 15.38], [3.21, 1.96, 15.66], [2.52, 3.87, 15.68], [0.0, 9.37, 15.98], [3.21, 8.26, 15.99], [0.69, 1.39, 16.75], [2.52, 0.28, 16.76], [0.0, 5.78, 17.06], [0.69, 7.69, 17.09], [1.26, 4.08, 17.37], [3.78, 4.0, 17.51], [1.26, 10.09, 17.55], [3.78, 10.02, 17.69], [3.21, 6.41, 17.97], [2.52, 8.32, 18.0], [0.0, 2.51, 18.3], [3.21, 1.4, 18.31], [0.69, 5.84, 19.07], [2.52, 4.73, 19.07], [0.0, 10.23, 19.38], [0.69, 0.83, 19.4], [1.26, 8.53, 19.68], [3.78, 8.45, 19.82], [1.26, 3.23, 19.87], [3.8, 3.14, 20.02], [3.21, 10.86, 20.29], [2.51, 1.47, 20.33], [5.01, 6.93, 20.59], [3.17, 5.83, 20.63], [0.71, 10.29, 21.43], [2.51, 9.18, 21.38], [5.02, 3.38, 21.72], [0.63, 5.28, 21.77], [1.25, 1.71, 22.02], [3.79, 1.57, 22.19], [1.23, 7.68, 22.14], [3.72, 7.57, 22.28], [3.18, 3.98, 22.52], [2.46, 5.86, 22.71], [0.02, 0.11, 22.99], [3.3, 10.21, 22.95], [0.83, 3.55, 23.85], [2.53, 2.3, 23.75], [4.96, 7.78, 23.85], [0.79, 9.63, 24.26], [1.21, 6.3, 24.44], [3.77, 6.02, 24.37], [1.36, 0.73, 24.44], [3.86, 0.63, 24.73], [3.49, 8.55, 24.99], [2.6, 10.33, 24.95], [4.97, 4.67, 25.27], [3.48, 3.4, 25.08], [1.83, 3.76, 46.41], [0.97, 5.17, 45.57], [3.43, 3.76, 45.49], [0.08, 6.59, 44.24], [2.62, 5.17, 44.17], [0.92, 5.17, 42.89], [3.47, 3.76, 42.86], [1.75, 3.76, 41.62], [4.29, 5.17, 41.62], [0.07, 6.58, 40.35], [2.59, 5.17, 40.35], [0.92, 5.17, 39.02], [3.44, 3.76, 39.02], [0.07, 6.58, 37.69], [2.59, 5.17, 37.69], [1.76, 3.76, 36.42], [4.28, 5.17, 36.42], [0.93, 5.17, 35.14], [3.45, 3.76, 35.14], [0.08, 6.58, 33.81], [2.6, 5.17, 33.81], [0.93, 5.17, 32.48], [3.45, 3.76, 32.48], [1.75, 3.76, 31.2], [4.28, 5.16, 31.2], [0.07, 6.57, 29.94], [2.57, 5.15, 29.93], [0.91, 5.18, 28.58], [3.41, 3.76, 28.57], [0.03, 6.56, 27.22], [2.58, 5.21, 27.28], [2.47, 6.69, 25.79], [1.83, 6.59, 46.41], [0.97, 8.0, 45.57], [3.43, 6.58, 45.49], [0.08, 9.41, 44.24], [2.62, 8.0, 44.17], [0.92, 8.0, 42.89], [3.47, 6.59, 42.86], [1.75, 6.58, 41.62], [4.29, 8.0, 41.62], [0.07, 9.41, 40.35], [2.59, 8.0, 40.35], [0.92, 8.0, 39.02], [3.44, 6.58, 39.02], [0.07, 9.41, 37.69], [2.59, 8.0, 37.69], [1.76, 6.58, 36.42], [4.28, 8.0, 36.42], [0.93, 8.0, 35.14], [3.45, 6.58, 35.14], [0.08, 9.41, 33.81], [2.6, 8.0, 33.81], [0.93, 8.0, 32.48], [3.45, 6.59, 32.48], [1.75, 6.58, 31.21], [4.27, 8.0, 31.22], [0.06, 9.41, 29.95], [2.57, 7.99, 29.96], [0.91, 7.99, 28.61], [3.42, 6.56, 28.63], [0.06, 9.44, 27.31], [2.57, 7.96, 27.35], [4.25, 8.09, 26.52], [1.83, 9.41, 46.41], [0.97, 10.82, 45.57], [3.43, 9.41, 45.49], [0.08, 0.93, 44.24], [2.62, 10.83, 44.17], [0.92, 10.83, 42.89], [3.47, 9.41, 42.86], [1.75, 9.41, 41.62], [4.29, 10.83, 41.62], [0.07, 0.93, 40.35], [2.59, 10.82, 40.35], [0.92, 10.82, 39.02], [3.44, 9.41, 39.02], [0.07, 0.93, 37.69], [2.59, 10.82, 37.69], [1.76, 9.41, 36.42], [4.28, 10.82, 36.42], [0.93, 10.82, 35.14], [3.45, 9.41, 35.14], [0.08, 0.93, 33.81], [2.6, 10.82, 33.81], [0.93, 10.83, 32.48], [3.45, 9.41, 32.48], [1.75, 9.41, 31.22], [4.27, 10.83, 31.21], [0.06, 0.94, 29.93], [2.56, 10.82, 29.94], [0.89, 10.82, 28.61], [3.41, 9.41, 28.62], [0.04, 0.94, 27.33], [2.56, 10.76, 27.15], [0.19, 11.21, 25.86], [1.83, 0.93, 46.41], [0.97, 2.34, 45.57], [3.43, 0.93, 45.49], [0.08, 3.76, 44.24], [2.62, 2.34, 44.17], [0.92, 2.35, 42.89], [3.47, 0.93, 42.86], [1.75, 0.93, 41.62], [4.29, 2.34, 41.62], [0.07, 3.76, 40.35], [2.59, 2.34, 40.35], [0.92, 2.34, 39.02], [3.44, 0.93, 39.02], [0.07, 3.76, 37.69], [2.59, 2.34, 37.69], [1.76, 0.93, 36.42], [4.28, 2.34, 36.42], [0.93, 2.34, 35.14], [3.45, 0.93, 35.14], [0.08, 3.76, 33.81], [2.6, 2.34, 33.81], [0.93, 2.35, 32.48], [3.45, 0.93, 32.48], [1.74, 0.94, 31.21], [4.27, 2.35, 31.19], [0.06, 3.76, 29.9], [2.57, 2.35, 29.93], [0.91, 2.34, 28.58], [3.4, 0.92, 28.61], [0.08, 3.78, 27.18], [2.57, 2.3, 27.34], [4.02, 2.0, 26.15]], "largest_force_eV_per_A": 0.035}, "notes_on_the_results": {"warnings": ["Alone, the slab of LiNbO₂ has states deep in its gap, as a face that isn't fully reconstructed does. Its bare levels, the dipole and the work may therefore be far from a real surface's, and so may the line-up where the crystals hardly bond.", "The joined cell has rearranged, moving an atom of Li in LiNbO₂ by 2.4 Å, and another search could end elsewhere.", "Alone, the slab of LiNbO₂ has rearranged, moving an atom of Li by 2.8 Å. Its bare levels are that slab's, and the work is measured against it."]}, "run_times": ["structure search with the learned potential PET-MAD and D3 (224 atoms): 771 s on 16 vCPUs (AMD EPYC).", "r²SCAN+rVV10 potentials and edges of a bulk crystal in our DFT code, 2 runs (8 to 12 atoms): 8 to 10 s each on 16 vCPUs (AMD EPYC, Intel Xeon).", "HSE06 band edges of a bulk crystal in our DFT code, 2 runs (8 to 12 atoms): 5 to 11 s each on 16 vCPUs (AMD EPYC).", "r²SCAN+rVV10 relaxation of a slab in our DFT code, 2 runs (96 to 224 atoms): 119 to 2,087 s each on 16 vCPUs (AMD EPYC).", "r²SCAN+rVV10 single point of a slab in our DFT code, 2 runs (96 to 224 atoms): 62 to 218 s each on 16 vCPUs (AMD EPYC).", "r²SCAN+rVV10 relaxation of a slab in our DFT code (128 atoms): 647 s on 16 vCPUs (AMD EPYC).", "r²SCAN+rVV10 single point of a slab in our DFT code (128 atoms): 169 s on 16 vCPUs (AMD EPYC)."]}